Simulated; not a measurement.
{"property": "how strain changes a point defect's energies", "host": "polar orthorhombic HfO2", "formula": "HfO2", "defect": "a vacancy of Hf paired with an interstitial H", "symbol": "v_Hf–H_i", "method": "Plane-wave PAW DFT, in a supercell of 144 sites with one k-point away from Γ, Gaussian smearing of 0.01 eV and no symmetry, at 0 K and without vibrations, dispersion or spin–orbit coupling. Each charge starts from its own lowest site, structure and spin, which a search of many sites, rebonded shapes and random moves had found in r²SCAN and HSE06, without strain and with an older build. HSE06 relaxed the atoms to 0.005 eV/Å without strain, and to 0.01 at each strain of the series. DD-r²SCAN and r²SCAN each moved the atoms again, without strain. Each method has its own lattice and elastic constants, and its cutoff's middle is 510 eV in HSE06, 570 eV in DD-r²SCAN and 570 eV in r²SCAN. DD-r²SCAN is a dielectric-dependent global hybrid on r²SCAN, whose 21.2% of exact exchange is the inverse of r²SCAN's optical permittivity. Each relaxed cell was searched for lower electronic states. A strained one starts from the unstrained structure and magnetic order, so another form may come lower under strain. Dipoles come from the stress less the perfect supercell's, averaged over the defect's own symmetry. Charged formation energies have Kumagai and Oba's correction, with r²SCAN's static permittivity and its slope in the strain. Their dipoles take the band edge's own slope, in place of the program's estimated offset.", "known_error": "Against measurements, and as a share of their mean size, HSE06 missed the volumes of 12 dopants in Si, Ge, GaAs and diamond by 20% on average, the pressure shifts of 16 levels in Si, Ge, GaAs and InP by 19%, and the traceless dipoles of 6 defects in Si and diamond by 26%, with every clear sign right. Most of those levels' shifts are largely the band's own. No other host was checked, and so no oxide or nitride.", "definitions": "Strain and stress are positive in tension. The conventional cell's a lies along x and its b in the plane of x and y, and tensors are listed as xx, yy, zz, yz, xz and xy. The elastic dipole is minus the formation energy's slope in the strain, with the atoms' chemical potentials fixed. The relaxation volume is that energy's slope in the pressure, where 1 Å³ is 6.24 meV/GPa. It's the crystal's change of volume at a fixed number of sites. An atom's listed neighbours are only its nearest, and may leave out bonds that are over about a tenth longer. So these volumes and the series leave out the new site that a vacancy's atom may take elsewhere, which its formation volume and enthalpy would include. A charged defect's values depend on where its electrons go, and have the Fermi level tied to the valence band's top unless they name the conduction band. Where a strain splits either edge, dipoles and slopes take its mean, while the series takes the highest valence state and the lowest conduction one. Under biaxial strain the crystal is a film on the named plane with a free face, and under uniaxial stress a bar along the named direction with free sides, both by linear elasticity. The values hold only for the printed form and its copies under the host's symmetry. Any form on an unlike site or along an unlike bond wasn't strained, though it can lie close in energy and have slopes of the other sign.", "notes": ["By the search it can also take the charge -5, 0, +1 and +2, at which it wasn't strained."], "host_crystal": {"space_group": "Pca2_1", "a_b_c_Å": {"HSE06": [5.245, 5.034, 5.061], "DD-r²SCAN": [5.226, 5.017, 5.043], "r²SCAN": [5.246, 5.03, 5.059]}, "volume_per_atom_Å3": {"HSE06": 11.14, "DD-r²SCAN": 11.02, "r²SCAN": 11.12}, "bulk_modulus_GPa": {"HSE06": 222, "DD-r²SCAN": 235, "r²SCAN": 223}, "elastic_constants_in_HSE06_GPa": {"C11": 384, "C12": 146, "C13": 108, "C22": 425, "C23": 134, "C33": 416, "C44": 100, "C55": 93, "C66": 137}, "band_gap_eV": {"HSE06": 6.09, "DD-r²SCAN": 6.9, "r²SCAN": 4.94}, "gap_under_pressure_meV_per_GPa": {"HSE06": 8.8, "DD-r²SCAN": 11.3, "r²SCAN": 11.1}, "dipole_to_add_per_unit_charge_for_the_conduction_band_in_HSE06_eV": [-0.1, 2.9, 3.4, 0.0, 0.0, 0.0]}, "states": [{"charge": -1, "net_spin_μB": 0, "structure_in_HSE06": {"point_group_within_0.1_Å": "1", "in_words": "One H lies between the sites, with 1 O at 0.97 Å. One O lies between the sites, with 1 O at 1.45 Å and 1 Hf at 2.13 Å. A site of O, which in the perfect crystal has 3 neighbours at a mean 2.10 Å, is empty, with 2 Hf at 2.19 to 2.29 Å from its middle. A site of Hf, which in the perfect crystal has 7 neighbours at a mean 2.15 Å, is empty, with 6 O at 2.12 to 2.50 Å from its middle. The host's other largest moves are O by 0.38 Å.", "nearest_atoms_Å": ["H 0.17 -0.45 1.39", "O 0.26 0.53 -0.78", "O 0.68 0.04 2.06", "O 1.70 0.32 -0.83", "O -1.27 -1.90 1.38", "Hf 0.00 1.75 -2.51", "Hf -2.55 1.81 0.16", "O 1.51 -2.34 1.43", "O 1.43 -2.42 -1.32", "O -1.51 -2.06 -1.33"]}, "Bader_charges_and_volumes_in_HSE06": "H +0.65 e and 1.7 Å³; O -0.67 e and 13.6 Å³; the perfect host's Hf +2.78 e and 9.7 Å³; the perfect host's O -1.39 e and 11.9 Å³", "elastic_dipole_eV": {"HSE06": [-1.4, 9.5, 13.1, 3.0, -1.6, -1.6], "DD-r²SCAN": [-1.6, 9.5, 13.2, 3.1, -1.7, -1.5], "r²SCAN": [-1.8, 9.1, 12.6, 3.0, -1.7, -1.4]}, "relaxation_volume_Å3": {"HSE06": 4.8, "DD-r²SCAN": 4.7, "r²SCAN": 4.6}, "relaxation_volume_with_the_Fermi_level_at_the_conduction_band_Å3": {"HSE06": 3.4, "DD-r²SCAN": 2.9, "r²SCAN": 2.8}, "slopes_of_the_formation_energy": {"meV_per_%_of_biaxial_strain": {"(0 0 1)": {"HSE06": -5, "DD-r²SCAN": 0, "r²SCAN": 3}}, "meV_per_%_of_strain_under_uniaxial_stress": {"[1 0 0]": {"HSE06": 63, "DD-r²SCAN": 68, "r²SCAN": 67}}}}, {"charge": -3, "net_spin_μB": 0, "structure_in_HSE06": {"point_group_within_0.1_Å": "1", "in_words": "One H lies between the sites, with 1 O at 0.96 Å. A site of Hf, which in the perfect crystal has 7 neighbours at a mean 2.15 Å, is empty, with 1 O at 2.08 Å and 6 O at 2.25 to 2.47 Å from its middle. The host's other largest moves are O by 0.38 Å.", "nearest_atoms_Å": ["H -0.22 0.48 -0.17", "O -0.62 1.29 -0.50", "O -1.30 -1.49 1.49", "O 2.04 0.62 -0.65", "O 1.52 -1.95 1.55", "O 1.46 -2.02 -1.19", "O -1.48 -1.59 -1.20", "O 0.77 0.52 2.38"]}, "Bader_charges_and_volumes_in_HSE06": "H +0.64 e and 2.5 Å³", "elastic_dipole_eV": {"HSE06": [4.6, 12.8, 14.7, 0.3, 0.4, -0.6], "DD-r²SCAN": [5.1, 12.7, 14.7, 0.5, 0.5, -0.7], "r²SCAN": [4.3, 11.6, 14.0, 0.4, 0.4, -0.7]}, "relaxation_volume_Å3": {"HSE06": 7.5, "DD-r²SCAN": 7.3, "r²SCAN": 7.1}, "relaxation_volume_with_the_Fermi_level_at_the_conduction_band_Å3": {"HSE06": 3.3, "DD-r²SCAN": 1.8, "r²SCAN": 1.7}, "slopes_of_the_formation_energy": {"meV_per_%_of_biaxial_strain": {"(0 0 1)": {"HSE06": -89, "DD-r²SCAN": -89, "r²SCAN": -75}}, "meV_per_%_of_strain_under_uniaxial_stress": {"[1 0 0]": {"HSE06": 16, "DD-r²SCAN": 13, "r²SCAN": 16}}}}], "levels": [{"transition": "(-1/-3)", "above_the_valence_band_eV": {"HSE06": 1.72, "DD-r²SCAN": 2.02, "r²SCAN": 0.82}, "growth_of_its_distance_from_the_valence_band_meV_per_GPa": {"HSE06": 8, "DD-r²SCAN": 8, "r²SCAN": 8}, "growth_of_its_distance_from_the_conduction_band_meV_per_GPa": {"HSE06": 0, "DD-r²SCAN": 3, "r²SCAN": 3}}], "agreement_of_the_methods": "Each of the defect's volumes and slopes has 3 methods. Of the 8 that aren't close to zero, they agree on every sign, and their range is a median 12% of the largest size. They agree on the order of the charges' volumes.", "series_in_HSE06": {"hydrostatic_pressure": {"volume_change_%": [-1.5, 0.0, 1.5], "pressure_GPa": [3.48, 0.0, -3.15], "band_gap_eV": [6.121, 6.085, 6.062], "charge_-1": {"change_in_formation_energy_meV": [94, 0, -104], "mean_distance_from_H_to_its_1_nearest_O_Å": [0.974, 0.973, 0.972], "mean_distance_from_an_empty_site_of_Hf_to_its_neighbours_less_any_that_has_left_its_site_Å": [2.282, 2.311, 2.34]}, "charge_-3": {"change_in_formation_energy_meV": [149, 0, -154], "mean_distance_from_H_to_its_1_nearest_O_Å": [0.963, 0.963, 0.963], "mean_distance_from_an_empty_site_of_Hf_to_its_neighbours_Å": [2.309, 2.332, 2.356]}, "(-1/-3)_above_the_valence_band_eV": [1.744, 1.717, 1.692]}, "biaxial_strain_on_(0 0 1)": {"strain_%": [-2.0, -1.0, 0.0, 1.0, 2.0], "stress_GPa": [-10.51, -5.04, 0.0, 4.52, 8.34], "volume_change_per_unit_strain": 1.42, "band_gap_eV": [6.093, 6.098, 6.085, 6.081, 6.102], "rise_of_the_valence_top_beyond_its_mean_slope_meV": [17, -2, 0, -3, -18], "charge_-1": {"change_in_formation_energy_meV": [-104, -16, 0, -25, -76], "mean_distance_from_H_to_its_1_nearest_O_Å": [0.981, 0.976, 0.973, 0.971, 0.97], "mean_distance_from_an_empty_site_of_Hf_to_its_neighbours_less_any_that_has_left_its_site_Å": [2.263, 2.286, 2.311, 2.337, 2.365]}, "charge_-3": {"change_in_formation_energy_meV": [13, 67, 0, -102, -213], "mean_distance_from_H_to_its_1_nearest_O_Å": [0.963, 0.963, 0.963, 0.963, 0.964], "mean_distance_from_an_empty_site_of_Hf_to_its_neighbours_Å": [2.295, 2.312, 2.332, 2.353, 2.376]}, "(-1/-3)_above_the_valence_band_eV": [1.775, 1.758, 1.717, 1.678, 1.648]}, "uniaxial_stress_along_[1 0 0]": {"strain_%": [-1.0, 0.0, 1.0], "stress_GPa": [-3.36, 0.0, 3.11], "volume_change_per_unit_strain": 0.54, "band_gap_eV": [6.071, 6.085, 6.102], "charge_-1": {"change_in_formation_energy_meV": [-70, 0, 56], "mean_distance_from_H_to_its_1_nearest_O_Å": [0.974, 0.973, 0.972], "mean_distance_from_an_empty_site_of_Hf_to_its_neighbours_less_any_that_has_left_its_site_Å": [2.3, 2.311, 2.322]}, "charge_-3": {"change_in_formation_energy_meV": [-20, 0, 11], "mean_distance_from_H_to_its_1_nearest_O_Å": [0.963, 0.963, 0.963], "mean_distance_from_an_empty_site_of_Hf_to_its_neighbours_Å": [2.324, 2.332, 2.34]}, "(-1/-3)_above_the_valence_band_eV": [1.741, 1.717, 1.694]}}, "run_times": ["HSE06 relaxation and search for lower states of the perfect supercell, in the DFT code (144 atoms): 43 s on one H200.", "HSE06 relaxation and search for lower states, in the DFT code, 2 runs (144 atoms): 44 to 47 s each on one H200.", "HSE06 relaxations and searches for lower states under strain of the perfect supercell, in the DFT code, 3 runs (144 atoms): 71 to 142 s each on one H200.", "HSE06 relaxations and searches for lower states under strain, in the DFT code, 2 runs (144 atoms): 287 to 296 s each on one H200.", "DD-r²SCAN relaxation and search for lower states of the perfect supercell, in the DFT code (144 atoms): 57 s on one H100.", "DD-r²SCAN relaxation and search for lower states, in the DFT code (144 atoms): 83 s on one H200.", "DD-r²SCAN relaxation and search for lower states, in the DFT code (144 atoms): 59 s on one H100.", "r²SCAN relaxation and search for lower states of the perfect supercell, in the DFT code (144 atoms): 171 s on 16 vCPUs (AMD EPYC).", "r²SCAN relaxation and search for lower states, in the DFT code, 2 runs (144 atoms): 126 to 145 s each on 16 vCPUs (AMD EPYC)."]}